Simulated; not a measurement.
{"reaction": "Rh(Me-amd)(CO)2 + HCOOH → Rh(HCOO)(CO)2 + HMe-amd", "what": "Protolysis in the gas: the HCOO of HCOOH takes the place of Me-amd on Rh, and that leaves with its H.", "abbreviations": {"HMe-amd": "N,N'-dimethylacetamidine, C4H10N2", "Me-amd": "N,N'-dimethylacetamidinate, C4H9N2", "HCOO": "formate"}, "about": "One reaction of two uncharged molecules in the gas. The first is a precursor for atomic layer or chemical vapour deposition, a fragment of one or the product of its earlier exchanges, and the other a co-reactant, etchant, by-product or radical that it may meet. Such reactions run where doses overlap, and are only analogues of those on a surface. The reaction was listed by rule, so the same pair may react faster in another way, and its molecules may never have been made. Each is taken as a monomer, though some, such as BH3 and many of Al's, dimerise. Formulas show which atoms are joined, and no multiple bonds.", "method": {"program": "PySCF 2.15.1, in Gaussian basis sets with density fitting. Elements beyond Kr have scalar-relativistic core potentials, and lighter ones no relativity.", "search": "The learned potential OrbMol-v2 searched each molecule's shapes, conformers and spins. It sought the path from random guesses with the bonds half made, and by drawing the free molecules together, and followed each saddle down on both sides. Isomers of one complex are taken to interconvert freely.", "structures": "The lowest few forms of each molecule and the lowest path's saddles were relaxed in ωB97X-D3(BJ), in def2-TZVP with def2-SVP on C and H. So were that path's intermediates, and the reactants' complex and the deepest one where the potential binds them by over 34 kJ/mol, in one whole spin. That functional also gave the harmonic vibrations (by finite differences), the dipoles, the Mayer bond orders and the Hirshfeld charges, whose free atoms are spherical, spin-restricted Hartree–Fock ones.", "energies": "Single points on those structures in def2-TZVPD, with no counterpoise correction. ωB97M-V is the main method, and each molecule has the spin that is lowest in it. Open shells are unrestricted, and so is a singlet saddle, pair's complex or molecule with a partly filled d shell, where ωB97X-D3(BJ) finds that lower. Those states were tested for stability only in that functional, from which the others start. The d⁰ molecules of Cr, Ru and Os were tested too, unless a doubt says otherwise, but are taken as open shells only where all four functionals prefer that by 8 kJ/mol or more, since exact exchange favours it. Other singlet molecules are restricted and untested. r²SCAN has no exact exchange, and usually puts barriers too low. Spin–orbit coupling is left out, but for the levels of free O, OH and halogen atoms, which are from separate first-order PBE0 runs in our DFT code.", "thermal_terms": "Ideal gases at 1 bar, of rigid rotors with unscaled harmonic vibrations, each in one conformer. The entropy of modes under about 100 cm⁻¹ is damped by Grimme's formula. All the methods share these terms.", "rates": "Transition-state theory from the free reactants over each saddle, with Eckart's tunnelling. That is in series with their meeting, as hard spheres 5 Å across, and with the products' parting, by detailed balance with such a meeting (or for a single product, with its falling apart at kT/h). They're forward rates, in the limit of high pressure, with any complex in a steady state. An error of 10 kJ/mol changes one eightfold at 300 °C. The shared entropies' error can be tenfold too, and isn't in the spread."}, "known_errors": ["Against measurements on small molecules, ωB97M-V missed three of our five marks. Its reaction enthalpies are off by 7 kJ/mol on average (8%) in 27 cases with no transition metal, which passed, and by 20 (24%) in 14 with one, which missed. Its 16 rates of abstraction are off threefold on average, which passed. Its 12 other rates are off twentyfold, and their changes between like cases by 106%, which missed. The worst are its only two of transition metals: Ti(NMe2)4 with NH3 is ten million times too slow, for no known reason, and Fe(CO)4 with H2, which changes spin, 20,000 times too fast. Its 20 activation energies are off by 7 kJ/mol (42%), which missed. In that order CCSD(T), which lacks that Ti case, is off by 6%, 16%, elevenfold, eightfold and 21%. Four more cases have no calculated rate. Nearly all the rates are of silanes and germanes, and none is of Mo, W, Ru, Rh or Ir, nor of an exchange between centres, a silylation, an addition to an oxo or a transfer of O.", "In 47 random cases with a rate, most of them small, a separate search from other random starts gave one over ten times higher in 1 (2%), by 300,000 times, and over ten times lower in 2.", "DFT refines only the potential's lowest saddle for a stage, unless that fails. "], "molecules": {"Rh(Me-amd)(CO)2": {"spin": "singlet", "reacting_bonds": ["Rh–N 2.07 Å, order 0.47; summed over that group's 2 donor atoms, 0.93"], "charges_e": ["Rh +0.22"], "dipole_D": 3.68, "symmetry_number": 1}, "HCOOH": {"spin": "singlet", "reacting_bonds": ["H–O 0.97 Å, order 0.95"], "dipole_D": 1.52, "symmetry_number": 1}, "Rh(HCOO)(CO)2": {"spin": "singlet", "reacting_bonds": ["Rh–O 2.11 Å, order 0.42; summed over that group's 2 donor atoms, 0.84"], "charges_e": ["Rh +0.28"], "dipole_D": 0.24, "symmetry_number": 2}, "HMe-amd": {"spin": "singlet", "reacting_bonds": ["H–N 1.00 Å, order 0.97"], "dipole_D": 2.53, "symmetry_number": 1}}, "reaction_enthalpy_at_298_K_kJ_mol": {"ωB97M-V": 10.3, "PW6B95-D3(BJ)": 12.4, "PBE0-D3(BJ)": 19.8, "r²SCAN-D4": 15.7, "range": "9.5 kJ/mol, 65% of their mean size", "signs": "agree"}, "of_which_zero_point_kJ_mol": 2.2, "reaction_entropy_at_298_K_J_mol_K": 8.1, "ωB97M-V_reaction_free_energy_at_1_bar_kJ_mol": {"100 °C": 6.5, "200 °C": 4.4, "300 °C": 2.2, "400 °C": -0.2}, "paths": [{"whole_spin": "singlet", "tries": 192, "path": "The lowest found. A lower one may exist.", "stages": [{"saddle_between": "the reactants' complex and the products' complex, by descents on the potential, whose saddle is like this one", "imaginary_mode_cm-1": "47i", "enthalpy_over_the_free_reactants_at_298_K_kJ_mol": {"ωB97M-V": -1.5, "PW6B95-D3(BJ)": 8.2, "PBE0-D3(BJ)": -1.0, "r²SCAN-D4": -7.1, "range": "15.3 kJ/mol, of values near zero", "signs": "differ"}, "of_which_zero_point_kJ_mol": 2.4, "entropy_at_298_K_J_mol_K": -187.5, "parting": ["Rh–N 2.12 Å, order 0.34; summed over that group's 2 donor atoms, 0.57", "H–O 1.47 Å, order 0.31"], "forming": ["Rh–O 2.43 Å, order 0.24", "H–N 1.11 Å, order 0.69"], "charge_on_the_first_reactants_atoms_e": 0.38, "structure_Å": "Rh 0.00 0.00 0.00; C 2.53 0.53 1.90; H 2.98 -0.43 1.62; H 2.91 1.30 1.21; H 2.84 0.77 2.93; N 1.08 0.41 1.78; C 0.28 1.57 2.09; C 0.59 2.38 3.30; H 1.57 2.86 3.20; H 0.62 1.72 4.18; H -0.16 3.17 3.48; N -0.68 1.67 1.25; C -1.78 2.60 1.31; H -2.71 2.02 1.38; H -1.72 3.30 2.16; H -1.80 3.18 0.37; C -1.13 -0.09 -1.48; O -1.86 -0.13 -2.36; C 1.33 -0.81 -0.97; O 2.21 -1.29 -1.54; O -1.61 -1.06 1.48; C -1.26 -1.54 2.58; H -1.99 -2.20 3.10; O -0.16 -1.35 3.18; H 0.66 -0.39 2.42"}], "lowest_complexes_found": [{"what": "the products' complex", "enthalpy_over_the_free_reactants_at_298_K_kJ_mol": {"ωB97M-V": -98.4, "PW6B95-D3(BJ)": -91.2, "PBE0-D3(BJ)": -94.9, "r²SCAN-D4": -99.6, "range": "8.4 kJ/mol, 9% of their mean size", "signs": "agree"}, "entropy_at_298_K_J_mol_K": -163.1, "parting": ["Rh–N 2.09 Å, order 0.38", "H–O 1.87 Å, order 0.09"], "forming": ["Rh–O 2.07 Å, order 0.44; summed over that group's 2 donor atoms, 0.50", "H–N 1.02 Å, order 0.90"], "charge_on_the_first_reactants_atoms_e": 0.33}, {"what": "the reactants' complex", "enthalpy_over_the_free_reactants_at_298_K_kJ_mol": {"ωB97M-V": -47.4, "PW6B95-D3(BJ)": -42.3, "PBE0-D3(BJ)": -47.7, "r²SCAN-D4": -47.6, "range": "5.4 kJ/mol, 12% of their mean size", "signs": "agree"}, "entropy_at_298_K_J_mol_K": -159.8, "parting": ["Rh–N 2.07 Å, order 0.44; summed over that group's 2 donor atoms, 0.84", "H–O 1.01 Å, order 0.90"], "forming": ["Rh–O 3.77 Å, order 0.00", "H–N 1.74 Å, order 0.07"], "charge_on_the_first_reactants_atoms_e": 0.11}]}], "rates": {"°C": [100, 200, 300, 400], "log10_rate_constant_cm3_per_molecule_and_s": {"ωB97M-V": [-16.0, -15.9, -15.8, -15.7], "PW6B95-D3(BJ)": [-17.4, -16.9, -16.6, -16.4], "PBE0-D3(BJ)": [-16.1, -15.9, -15.8, -15.7], "r²SCAN-D4": [-15.2, -15.3, -15.3, -15.2], "range": [2.2, 1.6, 1.3, 1.2]}, "ωB97M-V_log10_chance_per_collision": [-6.6, -6.5, -6.4, -6.3], "ωB97M-V_limited_at_300_°C_by": "a saddle", "ωB97M-V_tunnelling_factor_at_the_highest_saddle": [1.0, 1.0, 1.0, 1.0]}, "doubts": ["Some of these results are doubtful; see the notes after them."], "notes_on_the_results": {"doubts": ["Its highest saddle lies below the free reactants in electronic energy, where transition-state theory overstates the rate. No barrier was sought on the way into the complex before it."]}, "run_times": ["search over shapes, conformers and spins, with the learned potential OrbMol-v2, 4 runs (5 to 20 atoms): 21 to 113 s each on 4 vCPUs (AMD EPYC).", "ωB97X-D3(BJ) relaxations and vibrations, and single points in four functionals, in PySCF (20 atoms): 1,319 s on 16 vCPUs (AMD EPYC).", "ωB97X-D3(BJ) relaxations and vibrations, and single points in four functionals, in PySCF (5 atoms): 63 s on 4 vCPUs (AMD EPYC).", "ωB97X-D3(BJ) relaxations and vibrations, and single points in four functionals, in PySCF, 2 runs (9 to 16 atoms): 421 to 518 s each on 8 vCPUs (AMD EPYC, Intel Xeon).", "search for a reaction's path, with the learned potential OrbMol-v2, 3 runs (25 atoms): 689 to 1,336 s each on 16 vCPUs (AMD EPYC, Intel Xeon).", "ωB97X-D3(BJ) saddle search and vibrations, and single points in four functionals, in PySCF (25 atoms): 3,437 s on 16 vCPUs (AMD EPYC).", "ωB97X-D3(BJ) relaxation of a complex, its vibrations, and single points in four functionals, in PySCF, 2 runs (25 atoms): 3,481 to 5,297 s each on 16 vCPUs (AMD EPYC)."]}